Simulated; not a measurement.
{"property": "binding of a point defect to a dislocation", "host": "Pt", "host_structure": "fcc", "dislocation": "1/2⟨110⟩ 60° dislocation", "burgers_vector": "1/2⟨110⟩, 2.77 Å long", "line": "⟨110⟩", "glide_plane": "{111}", "defect": "Ga in place of Pt", "series": ["Substitutes for Pt, and its vacancy, at the 1/2⟨110⟩ 60° dislocation in Pt, by defect", "Ga in place of Pt at the dislocations of Pt, by dislocation", "Substitutional Ga at the 1/2⟨110⟩ 60° dislocation in fcc elements, by host"], "definition": "The defect's energy in the perfect crystal less that at its best place found at the core, each over the same cell without it, so that a positive value means attraction. The defect is defined by the atoms added and removed, and may take any shape.", "cell": "A periodic cell of 630 atoms, 8.3 Å long along the line, has two straight dislocations of opposite sign. Each lies 22 Å from the nearest other, and the cell was strained to cancel its mean normal stresses across the line, which leaves shear stresses of up to 0.9 GPa. Like dislocations repeat every 42 Å on a glide plane, which makes a split or spread core narrower than a lone one. One dislocation takes the defect.", "method": "Plane-wave PAW DFT in our DFT code, at 0 K, with no vibrations or spin–orbit coupling. Every run has a cutoff of 330 eV (the middle of its fade, and below the program's default for many elements), with our DFT code's larger frozen core for Pt, and Gaussian smearing of 0.25 eV. PBEsol relaxed the structures, at its own lattice. The values in r²SCAN and RPBE are single points on those, scaled to each one's own volume. Each supercell's energy follows our DFT code's search for lower electronic states, magnetic ones included. The reference is a perfect supercell of 243 atoms with the same length along the line. Forces are under 0.02 eV/Å, with the atoms over 11 Å across the line from the defect held, on a 1×1×2 k-mesh that is shifted by a quarter step. Half-shifted meshes of 2×2×8 and 3×3×8 in the two cells, run from the same moments with no new search, change PBEsol's binding by -0.03 eV, which is added to each method's value. They also decide between places within 0.08 eV.", "search": "At the core the learned potential PET-MAD made 37 relaxations, from unlike sites and from random leaps. DFT relaxed 4 structures: the lowest of those and some sites picked for their strain or bonding. The perfect crystal was searched likewise, with 1 in DFT.", "known_errors": "This kind of calculation narrowly missed its check against measurements. r²SCAN gave 9 of 13 bindings within a factor of 1.5 (median error 18%), while H in Al, N in Fe, O in Ta and Ag in Al were 36 to 70% too weak. Differences between like cases had 13 of 16 signs right, but a median error of 53%, where 50% was allowed. That covers only the hosts Al, Fe, Ni, Cu, Ag, Ta and W. In a test with embedded-atom potentials, this cell bound a vacancy 15% more strongly in Al and 26% more strongly in Cu than a cell over twice as wide. In 5 DFT repeats, a line at least half as long again changed the binding by 0.015 eV (3%) on average. In 11 random cases, a search twice as wide and from another seed changed none by over 0.03 eV (3%). On nine bindings in Al, Cu, Mo and W, eight of them in smaller cells, r²SCAN in VASP differed by 0.012 eV (2%) on average, and by at most 0.035 eV (9%). On 27 in Al, Nb and Ta it differed by 0.029 eV (4%) on average, and most for Fe, whose moments differed too: by 0.12 eV (14%) in Ta, and by 0.23 eV in Nb, where our DFT code found no binding. In 58 tests of r²SCAN, PBEsol and RPBE on small cells, these settings gave forces within 0.5% of those at 600 eV with the default cores.", "binding_energy_eV": {"PBEsol": 0.17, "r²SCAN": 0.15, "RPBE": 0.17}, "agreement": "All find attraction. They span 0.02 eV, or 12% of their mean size.", "by_place": {"about": "PBEsol's binding at each unlike place that it relaxed, on the relaxations' mesh, plus the finer meshes' change of the best place's binding. So the other rows can be 0.1 eV off.", "columns": ["x from the core's middle (Å)", "y", "the clean site's volume (% over the crystal's)", "nearest atoms", "binding (eV)"], "rows": [[1.0, 2.0, 7.7, "10 Pt at 2.54–3.12 Å", 0.17], [2.5, -0.4, -0.4, "11 Pt at 2.52–2.88 Å", 0.11], [-2.0, -0.4, -1.8, "11 Pt at 2.54–2.86 Å", 0.05], [-7.7, -11.7, -0.2, "12 Pt at 2.70–2.79 Å", -0.01, "between the dislocations"]]}, "structures_in_PBEsol": {"about": "Of the main states. Atoms are given in Å from the guest, with z along the line, and at the core y normal to {111}. The crystal's nearest neighbours are 2.77 Å apart. A Löwdin charge depends on its basis, and suits only a comparison of the two places.", "clean_core": {"atoms_unlike_the_crystal's_by_common_neighbour_analysis_in_2.77_ang_of_line": {"hcp": 4, "other": 3}}, "at_the_core": {"ang_from_the_core's_middle": 2.2, "side": "away from the extra half-plane (stretched)", "clean_site's_Voronoi_volume_percent_over_the_crystal's": 7.7, "nearest_atoms": "10 Pt at 2.54–3.12 Å", "ang_off_its_site": 0.1, "host_atoms_that_moved_over_0.3_bonds": 0, "Lowdin_charge_e": -0.66, "moment_added_to_the_cell_muB": 0.0, "atoms": ["Ga 0.00 0.00 0.00", "Pt -0.77 -2.13 1.13", "Pt -1.06 2.05 -1.21", "Pt 1.50 2.09 0.51", "Pt -0.08 -0.05 -2.66", "Pt 2.59 -0.01 -0.76", "Pt -0.05 -0.02 2.79", "Pt -1.10 2.07 1.52", "Pt 1.48 -2.35 -0.33", "Pt -0.79 -2.37 -1.61", "Pt -2.84 -0.07 1.28", "Pt -2.81 -0.07 -1.50", "Pt 2.63 0.00 2.01", "Pt 1.54 2.12 -2.27", "Pt 1.48 -2.35 2.44", "Pt -3.03 -2.39 -0.16"]}, "in_the_perfect_crystal": {"nearest_atoms": "12 Pt at 2.73–2.75 Å", "ang_off_its_site": 0.0, "host_atoms_that_moved_over_0.3_bonds": 0, "Lowdin_charge_e": -0.7, "moment_added_to_the_cell_muB": 0.0, "atoms": ["Ga 0.00 0.00 0.00", "Pt -1.58 -2.23 0.00", "Pt 1.58 2.23 0.00", "Pt 0.00 0.00 -2.74", "Pt 0.00 0.00 2.74", "Pt -2.38 0.00 1.37", "Pt 2.38 0.00 -1.37", "Pt -0.79 2.24 1.37", "Pt 0.79 -2.24 -1.37", "Pt -2.38 0.00 -1.37", "Pt 2.38 0.00 1.37", "Pt 0.80 -2.24 1.38", "Pt -0.80 2.24 -1.38", "Pt -1.60 -2.26 2.77", "Pt 1.60 2.26 -2.77", "Pt 1.60 2.26 2.77", "Pt -1.60 -2.26 -2.77", "Pt -3.20 2.26 0.00", "Pt 3.20 -2.26 0.00"]}}, "run_times": ["PBEsol relaxation of the host alone in the dipole's cell, with a search for lower electronic states, in our DFT code (630 atoms): 167 s on one H200.", "a search of a defect's sites and shapes, with the learned potential PET-MAD, 2 runs (243 to 630 atoms): 135 to 175 s each on 16 vCPUs (Intel Xeon).", "PBEsol relaxation of the defect in the dipole's cell, with a search for lower electronic states, in our DFT code, 4 runs (630 atoms): 157 to 166 s each on one H100.", "PBEsol single point of the host alone in the dipole's cell, on a finer mesh, in our DFT code (630 atoms): 90 s on one H200.", "PBEsol single point of the defect in the dipole's cell, on a finer mesh, in our DFT code, 2 runs (630 atoms): 163 to 165 s each on one H100.", "r²SCAN single point of the defect in the dipole's cell, with a search for lower electronic states, in our DFT code (630 atoms): 274 s on one H100.", "r²SCAN single point of the host alone in the dipole's cell, with a search for lower electronic states, in our DFT code (630 atoms): 267 s on one H100.", "RPBE single point of the defect in the dipole's cell, with a search for lower electronic states, in our DFT code (630 atoms): 140 s on one H100.", "RPBE single point of the host alone in the dipole's cell, with a search for lower electronic states, in our DFT code (630 atoms): 136 s on one H100.", "PBEsol relaxation of the host alone in the perfect supercell, with a search for lower electronic states, in our DFT code (243 atoms): 576 s on 16 vCPUs (AMD EPYC).", "PBEsol relaxation of the defect in the perfect supercell, with a search for lower electronic states, in our DFT code (243 atoms): 27 s on one H100.", "PBEsol single point of the host alone in the perfect supercell, on a finer mesh, in our DFT code (243 atoms): 25 s on one H200.", "PBEsol single point of the defect in the perfect supercell, on a finer mesh, in our DFT code (243 atoms): 28 s on one H100.", "r²SCAN single point of the defect in the perfect supercell, with a search for lower electronic states, in our DFT code (243 atoms): 40 s on one H100.", "r²SCAN single point of the host alone in the perfect supercell, with a search for lower electronic states, in our DFT code (243 atoms): 1,167 s on 16 vCPUs (AMD EPYC).", "RPBE single point of the defect in the perfect supercell, with a search for lower electronic states, in our DFT code (243 atoms): 23 s on one H100.", "RPBE single point of the host alone in the perfect supercell, with a search for lower electronic states, in our DFT code (243 atoms): 668 s on 16 vCPUs (AMD EPYC)."]}